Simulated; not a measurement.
{"reaction": "Al(CH3CH(CH3)O)(CH3)2 + SiH(NH2)3 → AlH(CH3)2 + Si(NH2)3(OCH(CH3)2)", "site": "SiH(NH2)3 stands for a hydride on nitride. The surface is silicon nitride.", "what": "Exchange. It breaks Al–O and Si–H, and makes Al–H and Si–O.", "abbreviations": {"CH3CH(CH3)O": "isopropoxide"}, "about": "In area-selective deposition, unwanted growth often starts at a few sites or flaws of the surface that should stay bare. This is one first reaction at such a site, of a precursor, a fragment of one, an inhibitor, a co-reactant or a by-product. The second reactant is a small molecule that stands for one site of a surface, and its other groups only cap the bonds that would go on into the solid. It's free in the gas, so it lacks the solid's stiffness, crowding and neighbouring sites, and a cap that bends round and binds can set a value or a trend. Each molecule is taken as a monomer, though some dimerise, as many of Al's do. The entropies and rates are those of two free molecules, so they don't give a chance of sticking to a surface. The reaction was listed by rule, so the same pair may react faster in another way, and its molecules may never have been made. A complex may be held by a cap, and needn't be the lowest. Formulas show which atoms were joined at the start, and no multiple bonds.", "method": {"program": "PySCF 2.15.1, in Gaussian basis sets with density fitting. Elements beyond Kr have scalar-relativistic core potentials, and lighter ones no relativity.", "search": "The learned potential OrbMol-v2 searched each molecule's shapes, conformers and spins. It sought the path from random guesses with the bonds half made, and by drawing the free molecules together, and followed each saddle down on both sides. Isomers of one complex are taken to interconvert freely.", "structures": "The lowest few forms of each molecule and the lowest path's saddles were relaxed in ωB97X-D3(BJ), in def2-TZVP with def2-SVP on C and H. So were that path's intermediates, and the reactants' complex and the deepest one where the potential binds them by over 34 kJ/mol, in one whole spin. That functional also gave the harmonic vibrations (by finite differences), the dipoles, the Mayer bond orders and the Hirshfeld charges, whose free atoms are spherical, spin-restricted Hartree–Fock ones.", "energies": "Single points on those structures in def2-TZVPD, with no counterpoise correction. ωB97M-V is the main method, and each molecule has the spin that is lowest in it. Open shells are unrestricted, and so is a singlet saddle, pair's complex or molecule with a partly filled d shell, where ωB97X-D3(BJ) finds that lower. Those states were tested for stability only in that functional, from which the others start. The d⁰ molecules of Cr, Ru and Os were tested too, unless a doubt says otherwise, but are taken as open shells only where all four functionals prefer that by 8 kJ/mol or more, since exact exchange favours it. Other singlet molecules are restricted and untested. r²SCAN has no exact exchange, and usually puts barriers too low. Spin–orbit coupling is left out, but for the levels of free O, OH and halogen atoms, which are from separate first-order PBE0 runs in our DFT code.", "CCSD(T)": "On restricted Hartree–Fock orbitals with a frozen core, in def2-TZVPP, plus MP2's change on going to def2-QZVPP. It isn't extrapolated to a complete basis. Transition metals' outer s and p shells, and the d shells of Ga to Br and In to I, are correlated in these valence bases with no counterpoise correction, which overbinds their saddles and complexes (by up to 26 kJ/mol, or 39%, in a few tests in MP2).", "thermal_terms": "Ideal gases at 1 bar, of rigid rotors with unscaled harmonic vibrations, each in one conformer. The entropy of modes under about 100 cm⁻¹ is damped by Grimme's formula. All the methods share these terms.", "rates": "Transition-state theory from the free reactants over each saddle, with Eckart's tunnelling. That is in series with their meeting, as hard spheres 5 Å across, and with the products' parting, by detailed balance with such a meeting (or for a single product, with its falling apart at kT/h). They're forward rates, in the limit of high pressure, with any complex in a steady state. An error of 10 kJ/mol changes one eightfold at 300 °C. The shared entropies' error can be tenfold too, and isn't in the spread."}, "known_errors": ["Against measurements on small molecules, ωB97M-V missed three of our five marks. Its reaction enthalpies are off by 7 kJ/mol on average (8%) in 27 cases with no transition metal, which passed, and by 20 (24%) in 14 with one, which missed. Its 16 rates of abstraction are off threefold on average, which passed. Its 12 other rates are off twentyfold, and their changes between like cases by 106%, which missed. The worst are its only two of transition metals: Ti(NMe2)4 with NH3 is ten million times too slow, for no known reason, and Fe(CO)4 with H2, which changes spin, 20,000 times too fast. Its 20 activation energies are off by 7 kJ/mol (42%), which missed. In that order CCSD(T), which lacks that Ti case, is off by 6%, 16%, elevenfold, eightfold and 21%. Four more cases have no calculated rate. Nearly all the rates are of silanes and germanes, and none is of Mo, W, Ru, Rh or Ir, nor of an exchange between centres, a silylation, an addition to an oxo or a transfer of O.", "In 47 random cases with a rate, most of them small, a separate search from other random starts gave one over ten times higher in 1 (2%), by 300,000 times, and over ten times lower in 2.", "DFT refines only the potential's lowest saddle for a stage, unless that fails. ", "No site's model was checked against a measurement on a surface. So a small difference between two sites may be chance."], "molecules": {"Al(CH3CH(CH3)O)(CH3)2": {"spin": "singlet", "reacting_bonds": ["Al–O 1.70 Å, order 1.14"], "charges_e": ["Al +0.61"], "dipole_D": 0.99, "symmetry_number": 1}, "SiH(NH2)3": {"spin": "singlet", "reacting_bonds": ["Si–H 1.49 Å, order 0.95"], "charges_e": ["Si +0.42"], "dipole_D": 1.11, "symmetry_number": 1}, "AlH(CH3)2": {"spin": "singlet", "reacting_bonds": ["Al–H 1.59 Å, order 0.94"], "charges_e": ["Al +0.55"], "dipole_D": 0.75, "symmetry_number": 2}, "Si(NH2)3(OCH(CH3)2)": {"spin": "singlet", "reacting_bonds": ["Si–O 1.65 Å, order 1.15"], "charges_e": ["Si +0.48"], "dipole_D": 1.08, "symmetry_number": 1}}, "reaction_enthalpy_at_298_K_kJ_mol": {"ωB97M-V": 20.2, "PW6B95-D3(BJ)": 23.1, "PBE0-D3(BJ)": 21.9, "r²SCAN-D4": 23.4, "CCSD(T)": 22.7, "range": "3.2 kJ/mol, 14% of their mean size", "signs": "agree"}, "of_which_zero_point_kJ_mol": -4.2, "reaction_entropy_at_298_K_J_mol_K": -11.1, "ωB97M-V_reaction_free_energy_at_1_bar_kJ_mol": {"100 °C": 24.3, "200 °C": 25.2, "300 °C": 26.0, "400 °C": 26.8}, "paths": [{"whole_spin": "singlet", "tries": 224, "path": "The lowest found. A lower one may exist.", "stages": [{"saddle_between": "the reactants' complex and the products' complex, by descents on the potential, whose saddle is like this one", "imaginary_mode_cm-1": "146i", "enthalpy_over_the_free_reactants_at_298_K_kJ_mol": {"ωB97M-V": -11.3, "PW6B95-D3(BJ)": -17.6, "PBE0-D3(BJ)": -16.3, "r²SCAN-D4": -16.2, "range": "6.3 kJ/mol, 41% of their mean size", "signs": "agree"}, "of_which_zero_point_kJ_mol": 8.0, "entropy_at_298_K_J_mol_K": -225.0, "parting": ["Al–O 1.85 Å, order 0.60", "Si–H 1.87 Å, order 0.36"], "forming": ["Al–H 1.66 Å, order 0.58", "Si–O 1.81 Å, order 0.67"], "other_bonds_between_the_two": ["Al–Si 2.82 Å, order 0.15"], "charge_on_the_first_reactants_atoms_e": 0.02, "structure_Å": "Al 0.00 0.00 0.00; C 1.52 0.53 1.12; H 2.48 0.44 0.58; H 1.60 -0.07 2.04; H 1.43 1.58 1.44; C -1.75 -0.38 0.81; H -2.47 -0.82 0.10; H -2.21 0.54 1.20; H -1.67 -1.07 1.67; C 1.01 -2.93 0.29; H 1.35 -3.97 0.42; H 0.05 -2.82 0.82; H 1.75 -2.27 0.76; C 0.85 -2.61 -1.18; H 1.83 -2.71 -1.67; C -0.16 -3.53 -1.87; H 0.18 -4.57 -1.81; H -1.14 -3.45 -1.37; H -0.29 -3.26 -2.93; O 0.44 -1.24 -1.31; N -1.45 -0.72 -3.07; H -1.99 -1.21 -2.38; H -2.02 -0.19 -3.72; Si 0.18 -0.24 -2.80; H -0.10 0.92 -1.37; N 0.31 1.26 -3.68; H -0.22 2.05 -3.34; H 1.24 1.56 -3.94; N 1.49 -1.01 -3.64; H 1.64 -0.74 -4.60; H 1.77 -1.96 -3.48"}], "lowest_complexes_found": [{"what": "the reactants' complex", "enthalpy_over_the_free_reactants_at_298_K_kJ_mol": {"ωB97M-V": -110.0, "PW6B95-D3(BJ)": -108.4, "PBE0-D3(BJ)": -111.5, "r²SCAN-D4": -111.6, "range": "3.2 kJ/mol, 3% of their mean size", "signs": "agree"}, "entropy_at_298_K_J_mol_K": -201.4, "parting": ["Al–O 1.76 Å, order 0.89", "Si–H 1.48 Å, order 0.97"], "forming": ["Al–H 3.27 Å, order 0.00", "Si–O 2.83 Å, order 0.07"], "other_bonds_between_the_two": ["Al–N 2.03 Å, order 0.55"], "charge_on_the_first_reactants_atoms_e": -0.26}]}], "rates": {"°C": [100, 200, 300, 400], "log10_rate_constant_cm3_per_molecule_and_s": {"ωB97M-V": [-16.6, -16.7, -16.7, -16.7], "PW6B95-D3(BJ)": [-15.7, -16.0, -16.1, -16.2], "PBE0-D3(BJ)": [-15.9, -16.1, -16.2, -16.3], "r²SCAN-D4": [-15.9, -16.1, -16.3, -16.3], "range": [0.9, 0.7, 0.6, 0.5]}, "ωB97M-V_log10_chance_per_collision": [-7.1, -7.2, -7.3, -7.3], "ωB97M-V_limited_at_300_°C_by": "a saddle", "ωB97M-V_tunnelling_factor_at_the_highest_saddle": [1.0, 1.0, 1.0, 1.0]}, "doubts": ["Some of these results are doubtful; see the notes after them."], "notes_on_the_results": {"doubts": ["Its highest saddle lies below the free reactants in electronic energy, where transition-state theory overstates the rate. No barrier was sought on the way into the complex before it."]}, "run_times": ["search over shapes, conformers and spins, with the learned potential OrbMol-v2, 4 runs (10 to 21 atoms): 15 to 94 s each on 4 vCPUs (AMD EPYC).", "ωB97X-D3(BJ) relaxations and vibrations, and single points in four functionals, in PySCF, 3 runs (11 to 21 atoms): 147 to 938 s each on 8 vCPUs (AMD EPYC).", "ωB97X-D3(BJ) relaxations and vibrations, and single points in four functionals, in PySCF (10 atoms): 106 s on 4 vCPUs (AMD EPYC).", "search for a reaction's path, with the learned potential OrbMol-v2, 2 runs (31 atoms): 2,255 to 2,685 s each on 16 vCPUs (AMD EPYC).", "ωB97X-D3(BJ) saddle search and vibrations, and single points in four functionals, in PySCF (31 atoms): 3,321 s on 16 vCPUs (AMD EPYC).", "ωB97X-D3(BJ) relaxation of a complex, its vibrations, and single points in four functionals, in PySCF (31 atoms): 3,629 s on 16 vCPUs (AMD EPYC).", "CCSD(T) in a triple-zeta basis, and MP2 in that and a quadruple-zeta one, in PySCF (20 atoms): 2,099 s on 16 vCPUs (Intel Xeon).", "CCSD(T) in a triple-zeta basis, and MP2 in that and a quadruple-zeta one, in PySCF (11 atoms): 273 s on 8 vCPUs (AMD EPYC).", "CCSD(T) in a triple-zeta basis, and MP2 in that and a quadruple-zeta one, in PySCF (10 atoms): 158 s on 4 vCPUs (AMD EPYC).", "CCSD(T) in a triple-zeta basis, and MP2 in that and a quadruple-zeta one, in PySCF (21 atoms): 3,115 s on 32 vCPUs (AMD EPYC)."]}